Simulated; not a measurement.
{"series": "Thermal ALD from Rh(C2H4)2Cp and HCOOH", "what_changes": "the film or its face", "about": "These values are gathered from the members' own records, and the series may have further members that aren't given here. A pair of members is compared in the methods that have both. The methods disagree on it if two put it in opposite orders, each by more than any stated margin, and it's otherwise too close to tell if one is within that margin. Signs are counted likewise. A percentage is null where the mean size is within the margin. Agreement between methods doesn't show that they're right.", "quantities": [{"quantity": "the lowest temperature at which the film grows, limited or not, in K", "methods_and_checks": ["Our own mean-field simulations of thermal ALD on one face of the film, every 25 °C from 50 to 650 °C, with rate constants from plane-wave DFT: rev-vdW-DF2's structures and vibrations, and each functional's single points. Doses are 10 Pa of the precursor for 2 s and 100 Pa of each co-reactant for 10 s. optB88-vdW is close kin to rev-vdW-DF2, and RPBE has no dispersion, which can give a molecule a false barrier to landing. The model has only the film's own surface and buries free carbon only where a quantity says so, so it can miss the decomposition that ends a real window. It assumes that by-products never return, so that an uphill cycle can run, that a dose of Si or B limits itself, and that just one layer of a compound film can react in a cycle, and mixes freely. It also assumes that H and a co-reactant's own species don't crowd the precursor's, though in DFT's layers they do. Many windows rest on that, so a note gives rev-vdW-DF2's value with shared crowding where it differs. Each cycle has its own list of steps, whose choice can change a carbon-bearing precursor's growth hundreds of times, and decide whether there is any. A full layer can jam, since a step's products need their whole size in it, which can give a false lack of growth. Growth can be very sensitive to those sizes: making one residue 7% smaller cut one cycle's a hundredfold, and giving fragments that differ only in H their own sizes, in place of one, moved some onsets by over 200 K, in several functionals alike. Growth counts as the film's where it's near its composition, the precursor doesn't go on depositing with its residues, and no one foreign solid stays favoured, with over one atom a nm² of its foreign elements on the face, through all the doses (in unlimited growth, the precursor's) of the last cycle, or of most of the last ones where they swing. One usually is after some dose, so a real film may be impure. Growth doesn't count as self-limited where a longer dose of the precursor, or of a co-reactant with Al or Zn, was found to raise the deposit steeply, to several layers. All four functionals put every checked deposition from a halide, a carbonyl or RuO4 too far uphill, by about half of its enthalpy's mean size, so a lack of growth, or etching, may be false even where they agree. This model missed our pass mark against published processes (70% of each outcome right, and temperatures within 50 K, better than guessing their median and 75% in order). So did an earlier version, whose cases guided its changes. It ran at its own doses, on flat faces, and is fitted to no case, but wasn't built blind to any. Growth counted, self-limited or not, at any temperature that the paper tried, unless one foreign solid stayed favoured. The figures are rev-vdW-DF2's. Its new cases are too few for a pass. Of 6 processes that grew the metal, it grew it in 3, but all of those are just old cases with one more dose. In 6 that grew an oxide or a nitride, it grew no metal, but nothing else either. For 7 precursors, its temperatures of decomposition were a mean 219 K from the published ones (42% of the absolute temperature; +162 K with its sign), or 120 K (23%; +40 K) if their carbon can become graphite, against 85 K for guessing their median. Many of the published ones are only upper bounds, and one is disputed. On the old cases, which are no test of the changes, it grew the metal in 19 of the 24 that did (RPBE in 4, and rev-vdW-DF2 in 2 if every adsorbate crowds every other), and wrongly in 3 of the 11 that didn't. It was off by 78 K (16%; +58 K) in 18 lowest reported temperatures of growth, against 47 K for guessing, and by 267 K (50%; +255 K) in 8 of decomposition, or 126 K (24%; +37 K) with graphite, against 86 K. Temperatures outside 50 to 650 °C count as those ends, and without graphite 9 of the 15 precursors didn't decompose below 650 °C. Most of the processes that grew the metal burn the ligands of Ru, Rh or Ir, and none confirms the model's growth from a chloride, or of a silicide or an aluminide. The model also missed our pass mark on published processes for Co, Cu, Ni, Pt, W and four nitrides, with no silicide or aluminide among them. They were listed beforehand, but the model was then changed after runs on closely related cycles, and a few weren't calculated. In rev-vdW-DF2 it grew the metal in 13 of 15 that did (7 if every adsorbate crowds every other, and 4 in RPBE), though two of those were only a Cu precursor's own decomposition. The count stayed at 13 until more of nitrogen's steps were added, which made it 14, but that came after these results had been seen, so the gain is no test. It grew the metal in just 2 of 12 more that had been set aside as poorer tests. It grew a conducting nitride in 2 of 10 that did, and only from 450 °C. Of 28 that gave an oxide, another nitride or nothing, it wrongly grew the conductor in 11 (4 with that crowding), and nothing in 14. With O₂ or O₃ as the only co-reactant, all 12 processes of Co, Cu, Ni and W really gave oxides, but it gave the metal in 7. It was off by a mean 122 K (23% of the absolute temperature; +89 K with its sign) in 11 lowest reported temperatures of growth, most of all on the nitrides, against 79 K for guessing their median. In 11 temperatures of decomposition, many only bounds and none on Cu or Ni, it was off by 264 K (51%; +264 K), or 135 K (26%; +84 K) with graphite, against 66 K. Those figures count as 650 °C the 2 that didn't grow below that, and the 7 that didn't decompose (1 with graphite)."], "members": [{"member": "Rh(100)", "note": "With shared crowding, none. The cycles already deposit from 598 K in rev-vdW-DF2 (solid C), 623 K in r²SCAN+rVV10 (solid C), 598 K in optB88-vdW (solid C) and 848 K in RPBE (solid C), and only the favouring of that solid keeps this from counting. How much of it would form wasn't calculated. As the precursor lands, a ligand already lets go of much of its hold on the metal, so its binding includes that, and its first barriers aren't those of the whole molecule. Whether a search finds such a form is partly chance, and can make similar precursors' binding differ by over 2 eV. The precursor's carbon has no sink in the model's main runs, so any that stays shuts the face, and limits the growth by assumption. A lack of deposition by the precursor alone, or a window's upper end, is therefore no sign that it's stable. In the other limit, if its carbon can also become graphite with no barrier, which may be too easy, the precursor alone first goes on depositing at 225 °C in rev-vdW-DF2. Only bare C atoms and chains become graphite, so any other fragments can jam the face, and delay that by over 100 K. At 400 and 475 °C in rev-vdW-DF2; 375 to 400 and 475 °C in optB88-vdW the cycles don't settle, but swing, and their mean is given. Such swings need the model's uniform layer, and may not be real.", "rev-vdW-DF2": 748.0, "r²SCAN+rVV10": 723.0, "optB88-vdW": 748.0, "RPBE": 873.0}, {"member": "Rh(111)", "note": "None up to 923 K in RPBE. With shared crowding, 698 K. The cycles already deposit from 673 K in rev-vdW-DF2 (solid C), 748 K in r²SCAN+rVV10 (solid C) and 673 K in optB88-vdW (solid C), and only the favouring of that solid keeps this from counting. How much of it would form wasn't calculated. The precursor's carbon has no sink in the model's main runs, so any that stays shuts the face, and limits the growth by assumption. A lack of deposition by the precursor alone, or a window's upper end, is therefore no sign that it's stable. In the other limit, if its carbon can also become graphite with no barrier, which may be too easy, the precursor alone first goes on depositing at 350 °C in rev-vdW-DF2. Only bare C atoms and chains become graphite, so any other fragments can jam the face, and delay that by over 100 K.", "rev-vdW-DF2": 723.0, "r²SCAN+rVV10": 773.0, "optB88-vdW": 698.0}, {"member": "Rh(211)", "note": "With shared crowding, 848 K. The cycles already deposit from 573 K in rev-vdW-DF2 (solid C), 598 K in r²SCAN+rVV10 (solid C) and 573 K in optB88-vdW (solid C), and only the favouring of that solid keeps this from counting. How much of it would form wasn't calculated. At 375 °C rev-vdW-DF2 favours solid C after Rh(C2H4)2Cp, by 0.99 eV an atom. The model keeps such atoms on top, for another dose to remove, so a real film may be less pure, or that solid. In the model all sites are alike, and each fragment and top has the best place that was found, so on this face every site can act as the step's edge, and the terraces have no paths of their own. As the precursor lands, a ligand already lets go of much of its hold on the metal, so its binding includes that, and its first barriers aren't those of the whole molecule. Whether a search finds such a form is partly chance, and can make similar precursors' binding differ by over 2 eV. The precursor's carbon has no sink in the model's main runs, so any that stays shuts the face, and limits the growth by assumption. A lack of deposition by the precursor alone, or a window's upper end, is therefore no sign that it's stable. In the other limit, if its carbon can also become graphite with no barrier, which may be too easy, the precursor alone first goes on depositing at 325 °C in rev-vdW-DF2. Only bare C atoms and chains become graphite, so any other fragments can jam the face, and delay that by over 100 K.", "rev-vdW-DF2": 623.0, "r²SCAN+rVV10": 648.0, "optB88-vdW": 648.0, "RPBE": 523.0}], "agreement": {"margin": 25.0, "all methods but RPBE": {"on_each_member's_sign": {"agree": 3, "disagree": 0}, "on_each_pair's_order": {"agree": 2, "disagree": 1}}, "all methods": {"on_each_member's_sign": {"agree": 3, "disagree": 0}, "on_each_pair's_order": {"agree": 2, "disagree": 1}}, "r²SCAN+rVV10 against rev-vdW-DF2": {"on_each_member's_sign": {"agree": 3, "disagree": 0}, "on_each_pair's_order": {"agree": 2, "disagree": 0, "too_close_to_tell": 1}, "mean_difference": 16.7, "mean_absolute_difference_as_percent_of_the_mean_size": 4.8, "mean_absolute_difference_in_changes_between_members_as_percent_of_their_mean_size": 60.0}, "optB88-vdW against rev-vdW-DF2": {"on_each_member's_sign": {"agree": 3, "disagree": 0}, "on_each_pair's_order": {"agree": 2, "disagree": 0, "too_close_to_tell": 1}, "mean_difference": 0.0, "mean_absolute_difference_as_percent_of_the_mean_size": 2.4, "mean_absolute_difference_in_changes_between_members_as_percent_of_their_mean_size": 40.0}, "RPBE against rev-vdW-DF2": {"on_each_member's_sign": {"agree": 2, "disagree": 0}, "on_each_pair's_order": {"agree": 1, "disagree": 0}, "mean_difference": 12.5, "mean_absolute_difference_as_percent_of_the_mean_size": 16.4, "mean_absolute_difference_in_changes_between_members_as_percent_of_their_mean_size": 180.0}}}, {"quantity": "the lowest temperature at which one dose of the precursor by itself leaves a C atom a nm² in broken ligands, in K", "methods_and_checks": ["Our own mean-field simulations of thermal ALD on one face of the film, every 25 °C from 50 to 650 °C, with rate constants from plane-wave DFT: rev-vdW-DF2's structures and vibrations, and each functional's single points. Doses are 10 Pa of the precursor for 2 s and 100 Pa of each co-reactant for 10 s. optB88-vdW is close kin to rev-vdW-DF2, and RPBE has no dispersion, which can give a molecule a false barrier to landing. The model has only the film's own surface and buries free carbon only where a quantity says so, so it can miss the decomposition that ends a real window. It assumes that by-products never return, so that an uphill cycle can run, that a dose of Si or B limits itself, and that just one layer of a compound film can react in a cycle, and mixes freely. It also assumes that H and a co-reactant's own species don't crowd the precursor's, though in DFT's layers they do. Many windows rest on that, so a note gives rev-vdW-DF2's value with shared crowding where it differs. Each cycle has its own list of steps, whose choice can change a carbon-bearing precursor's growth hundreds of times, and decide whether there is any. A full layer can jam, since a step's products need their whole size in it, which can give a false lack of growth. Growth can be very sensitive to those sizes: making one residue 7% smaller cut one cycle's a hundredfold, and giving fragments that differ only in H their own sizes, in place of one, moved some onsets by over 200 K, in several functionals alike. Growth counts as the film's where it's near its composition, the precursor doesn't go on depositing with its residues, and no one foreign solid stays favoured, with over one atom a nm² of its foreign elements on the face, through all the doses (in unlimited growth, the precursor's) of the last cycle, or of most of the last ones where they swing. One usually is after some dose, so a real film may be impure. Growth doesn't count as self-limited where a longer dose of the precursor, or of a co-reactant with Al or Zn, was found to raise the deposit steeply, to several layers. All four functionals put every checked deposition from a halide, a carbonyl or RuO4 too far uphill, by about half of its enthalpy's mean size, so a lack of growth, or etching, may be false even where they agree. This model missed our pass mark against published processes (70% of each outcome right, and temperatures within 50 K, better than guessing their median and 75% in order). So did an earlier version, whose cases guided its changes. It ran at its own doses, on flat faces, and is fitted to no case, but wasn't built blind to any. Growth counted, self-limited or not, at any temperature that the paper tried, unless one foreign solid stayed favoured. The figures are rev-vdW-DF2's. Its new cases are too few for a pass. Of 6 processes that grew the metal, it grew it in 3, but all of those are just old cases with one more dose. In 6 that grew an oxide or a nitride, it grew no metal, but nothing else either. For 7 precursors, its temperatures of decomposition were a mean 219 K from the published ones (42% of the absolute temperature; +162 K with its sign), or 120 K (23%; +40 K) if their carbon can become graphite, against 85 K for guessing their median. Many of the published ones are only upper bounds, and one is disputed. On the old cases, which are no test of the changes, it grew the metal in 19 of the 24 that did (RPBE in 4, and rev-vdW-DF2 in 2 if every adsorbate crowds every other), and wrongly in 3 of the 11 that didn't. It was off by 78 K (16%; +58 K) in 18 lowest reported temperatures of growth, against 47 K for guessing, and by 267 K (50%; +255 K) in 8 of decomposition, or 126 K (24%; +37 K) with graphite, against 86 K. Temperatures outside 50 to 650 °C count as those ends, and without graphite 9 of the 15 precursors didn't decompose below 650 °C. Most of the processes that grew the metal burn the ligands of Ru, Rh or Ir, and none confirms the model's growth from a chloride, or of a silicide or an aluminide. The model also missed our pass mark on published processes for Co, Cu, Ni, Pt, W and four nitrides, with no silicide or aluminide among them. They were listed beforehand, but the model was then changed after runs on closely related cycles, and a few weren't calculated. In rev-vdW-DF2 it grew the metal in 13 of 15 that did (7 if every adsorbate crowds every other, and 4 in RPBE), though two of those were only a Cu precursor's own decomposition. The count stayed at 13 until more of nitrogen's steps were added, which made it 14, but that came after these results had been seen, so the gain is no test. It grew the metal in just 2 of 12 more that had been set aside as poorer tests. It grew a conducting nitride in 2 of 10 that did, and only from 450 °C. Of 28 that gave an oxide, another nitride or nothing, it wrongly grew the conductor in 11 (4 with that crowding), and nothing in 14. With O₂ or O₃ as the only co-reactant, all 12 processes of Co, Cu, Ni and W really gave oxides, but it gave the metal in 7. It was off by a mean 122 K (23% of the absolute temperature; +89 K with its sign) in 11 lowest reported temperatures of growth, most of all on the nitrides, against 79 K for guessing their median. In 11 temperatures of decomposition, many only bounds and none on Cu or Ni, it was off by 264 K (51%; +264 K), or 135 K (26%; +84 K) with graphite, against 66 K. Those figures count as 650 °C the 2 that didn't grow below that, and the 7 that didn't decompose (1 with graphite)."], "members": [{"member": "Rh(100)", "note": "Perhaps lower in rev-vdW-DF2, r²SCAN+rVV10 and optB88-vdW. As the precursor lands, a ligand already lets go of much of its hold on the metal, so its binding includes that, and its first barriers aren't those of the whole molecule. Whether a search finds such a form is partly chance, and can make similar precursors' binding differ by over 2 eV. The precursor's carbon has no sink in the model's main runs, so any that stays shuts the face, and limits the growth by assumption. A lack of deposition by the precursor alone, or a window's upper end, is therefore no sign that it's stable. In the other limit, if its carbon can also become graphite with no barrier, which may be too easy, the precursor alone first goes on depositing at 225 °C in rev-vdW-DF2. Only bare C atoms and chains become graphite, so any other fragments can jam the face, and delay that by over 100 K.", "rev-vdW-DF2": 323.0, "r²SCAN+rVV10": 323.0, "optB88-vdW": 323.0, "RPBE": 373.0}, {"member": "Rh(111)", "note": "None up to 923 K in RPBE. Perhaps lower in rev-vdW-DF2, r²SCAN+rVV10 and optB88-vdW. The precursor's carbon has no sink in the model's main runs, so any that stays shuts the face, and limits the growth by assumption. A lack of deposition by the precursor alone, or a window's upper end, is therefore no sign that it's stable. In the other limit, if its carbon can also become graphite with no barrier, which may be too easy, the precursor alone first goes on depositing at 350 °C in rev-vdW-DF2. Only bare C atoms and chains become graphite, so any other fragments can jam the face, and delay that by over 100 K.", "rev-vdW-DF2": 323.0, "r²SCAN+rVV10": 323.0, "optB88-vdW": 323.0}, {"member": "Rh(211)", "note": "Perhaps lower in rev-vdW-DF2, r²SCAN+rVV10, optB88-vdW and RPBE. In the model all sites are alike, and each fragment and top has the best place that was found, so on this face every site can act as the step's edge, and the terraces have no paths of their own. As the precursor lands, a ligand already lets go of much of its hold on the metal, so its binding includes that, and its first barriers aren't those of the whole molecule. Whether a search finds such a form is partly chance, and can make similar precursors' binding differ by over 2 eV. The precursor's carbon has no sink in the model's main runs, so any that stays shuts the face, and limits the growth by assumption. A lack of deposition by the precursor alone, or a window's upper end, is therefore no sign that it's stable. In the other limit, if its carbon can also become graphite with no barrier, which may be too easy, the precursor alone first goes on depositing at 325 °C in rev-vdW-DF2. Only bare C atoms and chains become graphite, so any other fragments can jam the face, and delay that by over 100 K.", "rev-vdW-DF2": 323.0, "r²SCAN+rVV10": 323.0, "optB88-vdW": 323.0, "RPBE": 323.0}], "agreement": {"margin": 25.0, "all methods but RPBE": {"on_each_member's_sign": {"agree": 3, "disagree": 0}, "on_each_pair's_order": {"agree": 0, "disagree": 0, "too_close_to_tell": 3}}, "all methods": {"on_each_member's_sign": {"agree": 3, "disagree": 0}, "on_each_pair's_order": {"agree": 0, "disagree": 0, "too_close_to_tell": 3}}, "r²SCAN+rVV10 against rev-vdW-DF2": {"on_each_member's_sign": {"agree": 3, "disagree": 0}, "on_each_pair's_order": {"agree": 0, "disagree": 0, "too_close_to_tell": 3}, "mean_difference": 0.0, "mean_absolute_difference_as_percent_of_the_mean_size": 0.0, "mean_absolute_difference_in_changes_between_members_as_percent_of_their_mean_size": null}, "optB88-vdW against rev-vdW-DF2": {"on_each_member's_sign": {"agree": 3, "disagree": 0}, "on_each_pair's_order": {"agree": 0, "disagree": 0, "too_close_to_tell": 3}, "mean_difference": 0.0, "mean_absolute_difference_as_percent_of_the_mean_size": 0.0, "mean_absolute_difference_in_changes_between_members_as_percent_of_their_mean_size": null}, "RPBE against rev-vdW-DF2": {"on_each_member's_sign": {"agree": 2, "disagree": 0}, "on_each_pair's_order": {"agree": 0, "disagree": 0, "too_close_to_tell": 1}, "mean_difference": 25.0, "mean_absolute_difference_as_percent_of_the_mean_size": 7.7, "mean_absolute_difference_in_changes_between_members_as_percent_of_their_mean_size": null}}}, {"quantity": "the lowest temperature at which the precursor by itself goes on depositing if its carbon can also become graphite with no barrier, in K", "methods_and_checks": ["Our own mean-field simulations of thermal ALD on one face of the film, every 25 °C from 50 to 650 °C, with rate constants from plane-wave DFT: rev-vdW-DF2's structures and vibrations, and each functional's single points. Doses are 10 Pa of the precursor for 2 s and 100 Pa of each co-reactant for 10 s. optB88-vdW is close kin to rev-vdW-DF2, and RPBE has no dispersion, which can give a molecule a false barrier to landing. The model has only the film's own surface and buries free carbon only where a quantity says so, so it can miss the decomposition that ends a real window. It assumes that by-products never return, so that an uphill cycle can run, that a dose of Si or B limits itself, and that just one layer of a compound film can react in a cycle, and mixes freely. It also assumes that H and a co-reactant's own species don't crowd the precursor's, though in DFT's layers they do. Many windows rest on that, so a note gives rev-vdW-DF2's value with shared crowding where it differs. Each cycle has its own list of steps, whose choice can change a carbon-bearing precursor's growth hundreds of times, and decide whether there is any. A full layer can jam, since a step's products need their whole size in it, which can give a false lack of growth. Growth can be very sensitive to those sizes: making one residue 7% smaller cut one cycle's a hundredfold, and giving fragments that differ only in H their own sizes, in place of one, moved some onsets by over 200 K, in several functionals alike. Growth counts as the film's where it's near its composition, the precursor doesn't go on depositing with its residues, and no one foreign solid stays favoured, with over one atom a nm² of its foreign elements on the face, through all the doses (in unlimited growth, the precursor's) of the last cycle, or of most of the last ones where they swing. One usually is after some dose, so a real film may be impure. Growth doesn't count as self-limited where a longer dose of the precursor, or of a co-reactant with Al or Zn, was found to raise the deposit steeply, to several layers. All four functionals put every checked deposition from a halide, a carbonyl or RuO4 too far uphill, by about half of its enthalpy's mean size, so a lack of growth, or etching, may be false even where they agree. This model missed our pass mark against published processes (70% of each outcome right, and temperatures within 50 K, better than guessing their median and 75% in order). So did an earlier version, whose cases guided its changes. It ran at its own doses, on flat faces, and is fitted to no case, but wasn't built blind to any. Growth counted, self-limited or not, at any temperature that the paper tried, unless one foreign solid stayed favoured. The figures are rev-vdW-DF2's. Its new cases are too few for a pass. Of 6 processes that grew the metal, it grew it in 3, but all of those are just old cases with one more dose. In 6 that grew an oxide or a nitride, it grew no metal, but nothing else either. For 7 precursors, its temperatures of decomposition were a mean 219 K from the published ones (42% of the absolute temperature; +162 K with its sign), or 120 K (23%; +40 K) if their carbon can become graphite, against 85 K for guessing their median. Many of the published ones are only upper bounds, and one is disputed. On the old cases, which are no test of the changes, it grew the metal in 19 of the 24 that did (RPBE in 4, and rev-vdW-DF2 in 2 if every adsorbate crowds every other), and wrongly in 3 of the 11 that didn't. It was off by 78 K (16%; +58 K) in 18 lowest reported temperatures of growth, against 47 K for guessing, and by 267 K (50%; +255 K) in 8 of decomposition, or 126 K (24%; +37 K) with graphite, against 86 K. Temperatures outside 50 to 650 °C count as those ends, and without graphite 9 of the 15 precursors didn't decompose below 650 °C. Most of the processes that grew the metal burn the ligands of Ru, Rh or Ir, and none confirms the model's growth from a chloride, or of a silicide or an aluminide. The model also missed our pass mark on published processes for Co, Cu, Ni, Pt, W and four nitrides, with no silicide or aluminide among them. They were listed beforehand, but the model was then changed after runs on closely related cycles, and a few weren't calculated. In rev-vdW-DF2 it grew the metal in 13 of 15 that did (7 if every adsorbate crowds every other, and 4 in RPBE), though two of those were only a Cu precursor's own decomposition. The count stayed at 13 until more of nitrogen's steps were added, which made it 14, but that came after these results had been seen, so the gain is no test. It grew the metal in just 2 of 12 more that had been set aside as poorer tests. It grew a conducting nitride in 2 of 10 that did, and only from 450 °C. Of 28 that gave an oxide, another nitride or nothing, it wrongly grew the conductor in 11 (4 with that crowding), and nothing in 14. With O₂ or O₃ as the only co-reactant, all 12 processes of Co, Cu, Ni and W really gave oxides, but it gave the metal in 7. It was off by a mean 122 K (23% of the absolute temperature; +89 K with its sign) in 11 lowest reported temperatures of growth, most of all on the nitrides, against 79 K for guessing their median. In 11 temperatures of decomposition, many only bounds and none on Cu or Ni, it was off by 264 K (51%; +264 K), or 135 K (26%; +84 K) with graphite, against 66 K. Those figures count as 650 °C the 2 that didn't grow below that, and the 7 that didn't decompose (1 with graphite)."], "members": [{"member": "Rh(100)", "note": "With shared crowding, 473 K. As the precursor lands, a ligand already lets go of much of its hold on the metal, so its binding includes that, and its first barriers aren't those of the whole molecule. Whether a search finds such a form is partly chance, and can make similar precursors' binding differ by over 2 eV. The precursor's carbon has no sink in the model's main runs, so any that stays shuts the face, and limits the growth by assumption. A lack of deposition by the precursor alone, or a window's upper end, is therefore no sign that it's stable. In the other limit, if its carbon can also become graphite with no barrier, which may be too easy, the precursor alone first goes on depositing at 225 °C in rev-vdW-DF2. Only bare C atoms and chains become graphite, so any other fragments can jam the face, and delay that by over 100 K.", "rev-vdW-DF2": 498.0, "r²SCAN+rVV10": 523.0, "optB88-vdW": 448.0, "RPBE": 473.0}, {"member": "Rh(111)", "note": "No temperature can be given in RPBE. The precursor's carbon has no sink in the model's main runs, so any that stays shuts the face, and limits the growth by assumption. A lack of deposition by the precursor alone, or a window's upper end, is therefore no sign that it's stable. In the other limit, if its carbon can also become graphite with no barrier, which may be too easy, the precursor alone first goes on depositing at 350 °C in rev-vdW-DF2. Only bare C atoms and chains become graphite, so any other fragments can jam the face, and delay that by over 100 K.", "rev-vdW-DF2": 623.0, "r²SCAN+rVV10": 648.0, "optB88-vdW": 648.0}, {"member": "Rh(211)", "note": "With shared crowding, 473 K. In the model all sites are alike, and each fragment and top has the best place that was found, so on this face every site can act as the step's edge, and the terraces have no paths of their own. As the precursor lands, a ligand already lets go of much of its hold on the metal, so its binding includes that, and its first barriers aren't those of the whole molecule. Whether a search finds such a form is partly chance, and can make similar precursors' binding differ by over 2 eV. The precursor's carbon has no sink in the model's main runs, so any that stays shuts the face, and limits the growth by assumption. A lack of deposition by the precursor alone, or a window's upper end, is therefore no sign that it's stable. In the other limit, if its carbon can also become graphite with no barrier, which may be too easy, the precursor alone first goes on depositing at 325 °C in rev-vdW-DF2. Only bare C atoms and chains become graphite, so any other fragments can jam the face, and delay that by over 100 K.", "rev-vdW-DF2": 598.0, "r²SCAN+rVV10": 648.0, "optB88-vdW": 623.0, "RPBE": 448.0}], "agreement": {"margin": 25.0, "all methods but RPBE": {"on_each_member's_sign": {"agree": 3, "disagree": 0}, "on_each_pair's_order": {"agree": 2, "disagree": 0, "too_close_to_tell": 1}}, "all methods": {"on_each_member's_sign": {"agree": 3, "disagree": 0}, "on_each_pair's_order": {"agree": 1, "disagree": 0, "too_close_to_tell": 2}}, "r²SCAN+rVV10 against rev-vdW-DF2": {"on_each_member's_sign": {"agree": 3, "disagree": 0}, "on_each_pair's_order": {"agree": 2, "disagree": 0, "too_close_to_tell": 1}, "mean_difference": 33.3, "mean_absolute_difference_as_percent_of_the_mean_size": 5.8, "mean_absolute_difference_in_changes_between_members_as_percent_of_their_mean_size": 20.0}, "optB88-vdW against rev-vdW-DF2": {"on_each_member's_sign": {"agree": 3, "disagree": 0}, "on_each_pair's_order": {"agree": 2, "disagree": 0, "too_close_to_tell": 1}, "mean_difference": 0.0, "mean_absolute_difference_as_percent_of_the_mean_size": 5.8, "mean_absolute_difference_in_changes_between_members_as_percent_of_their_mean_size": 60.0}, "RPBE against rev-vdW-DF2": {"on_each_member's_sign": {"agree": 2, "disagree": 0}, "on_each_pair's_order": {"agree": 0, "disagree": 0, "too_close_to_tell": 1}, "mean_difference": -87.5, "mean_absolute_difference_as_percent_of_the_mean_size": 16.0, "mean_absolute_difference_in_changes_between_members_as_percent_of_their_mean_size": 125.0}}}, {"quantity": "the width of the film's window of self-limited growth up to 400 °C, in K (25 for each temperature in it)", "methods_and_checks": ["Our own mean-field simulations of thermal ALD on one face of the film, every 25 °C from 50 to 650 °C, with rate constants from plane-wave DFT: rev-vdW-DF2's structures and vibrations, and each functional's single points. Doses are 10 Pa of the precursor for 2 s and 100 Pa of each co-reactant for 10 s. optB88-vdW is close kin to rev-vdW-DF2, and RPBE has no dispersion, which can give a molecule a false barrier to landing. The model has only the film's own surface and buries free carbon only where a quantity says so, so it can miss the decomposition that ends a real window. It assumes that by-products never return, so that an uphill cycle can run, that a dose of Si or B limits itself, and that just one layer of a compound film can react in a cycle, and mixes freely. It also assumes that H and a co-reactant's own species don't crowd the precursor's, though in DFT's layers they do. Many windows rest on that, so a note gives rev-vdW-DF2's value with shared crowding where it differs. Each cycle has its own list of steps, whose choice can change a carbon-bearing precursor's growth hundreds of times, and decide whether there is any. A full layer can jam, since a step's products need their whole size in it, which can give a false lack of growth. Growth can be very sensitive to those sizes: making one residue 7% smaller cut one cycle's a hundredfold, and giving fragments that differ only in H their own sizes, in place of one, moved some onsets by over 200 K, in several functionals alike. Growth counts as the film's where it's near its composition, the precursor doesn't go on depositing with its residues, and no one foreign solid stays favoured, with over one atom a nm² of its foreign elements on the face, through all the doses (in unlimited growth, the precursor's) of the last cycle, or of most of the last ones where they swing. One usually is after some dose, so a real film may be impure. Growth doesn't count as self-limited where a longer dose of the precursor, or of a co-reactant with Al or Zn, was found to raise the deposit steeply, to several layers. All four functionals put every checked deposition from a halide, a carbonyl or RuO4 too far uphill, by about half of its enthalpy's mean size, so a lack of growth, or etching, may be false even where they agree. This model missed our pass mark against published processes (70% of each outcome right, and temperatures within 50 K, better than guessing their median and 75% in order). So did an earlier version, whose cases guided its changes. It ran at its own doses, on flat faces, and is fitted to no case, but wasn't built blind to any. Growth counted, self-limited or not, at any temperature that the paper tried, unless one foreign solid stayed favoured. The figures are rev-vdW-DF2's. Its new cases are too few for a pass. Of 6 processes that grew the metal, it grew it in 3, but all of those are just old cases with one more dose. In 6 that grew an oxide or a nitride, it grew no metal, but nothing else either. For 7 precursors, its temperatures of decomposition were a mean 219 K from the published ones (42% of the absolute temperature; +162 K with its sign), or 120 K (23%; +40 K) if their carbon can become graphite, against 85 K for guessing their median. Many of the published ones are only upper bounds, and one is disputed. On the old cases, which are no test of the changes, it grew the metal in 19 of the 24 that did (RPBE in 4, and rev-vdW-DF2 in 2 if every adsorbate crowds every other), and wrongly in 3 of the 11 that didn't. It was off by 78 K (16%; +58 K) in 18 lowest reported temperatures of growth, against 47 K for guessing, and by 267 K (50%; +255 K) in 8 of decomposition, or 126 K (24%; +37 K) with graphite, against 86 K. Temperatures outside 50 to 650 °C count as those ends, and without graphite 9 of the 15 precursors didn't decompose below 650 °C. Most of the processes that grew the metal burn the ligands of Ru, Rh or Ir, and none confirms the model's growth from a chloride, or of a silicide or an aluminide. The model also missed our pass mark on published processes for Co, Cu, Ni, Pt, W and four nitrides, with no silicide or aluminide among them. They were listed beforehand, but the model was then changed after runs on closely related cycles, and a few weren't calculated. In rev-vdW-DF2 it grew the metal in 13 of 15 that did (7 if every adsorbate crowds every other, and 4 in RPBE), though two of those were only a Cu precursor's own decomposition. The count stayed at 13 until more of nitrogen's steps were added, which made it 14, but that came after these results had been seen, so the gain is no test. It grew the metal in just 2 of 12 more that had been set aside as poorer tests. It grew a conducting nitride in 2 of 10 that did, and only from 450 °C. Of 28 that gave an oxide, another nitride or nothing, it wrongly grew the conductor in 11 (4 with that crowding), and nothing in 14. With O₂ or O₃ as the only co-reactant, all 12 processes of Co, Cu, Ni and W really gave oxides, but it gave the metal in 7. It was off by a mean 122 K (23% of the absolute temperature; +89 K with its sign) in 11 lowest reported temperatures of growth, most of all on the nitrides, against 79 K for guessing their median. In 11 temperatures of decomposition, many only bounds and none on Cu or Ni, it was off by 264 K (51%; +264 K), or 135 K (26%; +84 K) with graphite, against 66 K. Those figures count as 650 °C the 2 that didn't grow below that, and the 7 that didn't decompose (1 with graphite)."], "members": [{"member": "Rh(100)", "note": "As the precursor lands, a ligand already lets go of much of its hold on the metal, so its binding includes that, and its first barriers aren't those of the whole molecule. Whether a search finds such a form is partly chance, and can make similar precursors' binding differ by over 2 eV. The precursor's carbon has no sink in the model's main runs, so any that stays shuts the face, and limits the growth by assumption. A lack of deposition by the precursor alone, or a window's upper end, is therefore no sign that it's stable. In the other limit, if its carbon can also become graphite with no barrier, which may be too easy, the precursor alone first goes on depositing at 225 °C in rev-vdW-DF2. Only bare C atoms and chains become graphite, so any other fragments can jam the face, and delay that by over 100 K. At 400 and 475 °C in rev-vdW-DF2; 375 to 400 and 475 °C in optB88-vdW the cycles don't settle, but swing, and their mean is given. Such swings need the model's uniform layer, and may not be real.", "rev-vdW-DF2": 0.0, "r²SCAN+rVV10": 0.0, "optB88-vdW": 0.0, "RPBE": 0.0}, {"member": "Rh(111)", "note": "The precursor's carbon has no sink in the model's main runs, so any that stays shuts the face, and limits the growth by assumption. A lack of deposition by the precursor alone, or a window's upper end, is therefore no sign that it's stable. In the other limit, if its carbon can also become graphite with no barrier, which may be too easy, the precursor alone first goes on depositing at 350 °C in rev-vdW-DF2. Only bare C atoms and chains become graphite, so any other fragments can jam the face, and delay that by over 100 K.", "rev-vdW-DF2": 0.0, "r²SCAN+rVV10": 0.0, "optB88-vdW": 0.0, "RPBE": 0.0}, {"member": "Rh(211)", "note": "With shared crowding, 0 K. The precursor's own deposition leaves 0 K of rev-vdW-DF2's window if its carbon can also become graphite with no barrier. At 375 °C rev-vdW-DF2 favours solid C after Rh(C2H4)2Cp, by 0.99 eV an atom. The model keeps such atoms on top, for another dose to remove, so a real film may be less pure, or that solid. In the model all sites are alike, and each fragment and top has the best place that was found, so on this face every site can act as the step's edge, and the terraces have no paths of their own. As the precursor lands, a ligand already lets go of much of its hold on the metal, so its binding includes that, and its first barriers aren't those of the whole molecule. Whether a search finds such a form is partly chance, and can make similar precursors' binding differ by over 2 eV. The precursor's carbon has no sink in the model's main runs, so any that stays shuts the face, and limits the growth by assumption. A lack of deposition by the precursor alone, or a window's upper end, is therefore no sign that it's stable. In the other limit, if its carbon can also become graphite with no barrier, which may be too easy, the precursor alone first goes on depositing at 325 °C in rev-vdW-DF2. Only bare C atoms and chains become graphite, so any other fragments can jam the face, and delay that by over 100 K.", "rev-vdW-DF2": 75.0, "r²SCAN+rVV10": 50.0, "optB88-vdW": 50.0, "RPBE": 175.0}], "agreement": {"margin": 25.0, "all methods but RPBE": {"on_each_member's_sign": {"agree": 1, "disagree": 0, "too_close_to_tell": 2}, "on_each_pair's_order": {"agree": 2, "disagree": 0, "too_close_to_tell": 1}}, "all methods": {"on_each_member's_sign": {"agree": 1, "disagree": 0, "too_close_to_tell": 2}, "on_each_pair's_order": {"agree": 2, "disagree": 0, "too_close_to_tell": 1}}, "r²SCAN+rVV10 against rev-vdW-DF2": {"on_each_member's_sign": {"agree": 1, "disagree": 0, "too_close_to_tell": 2}, "on_each_pair's_order": {"agree": 2, "disagree": 0, "too_close_to_tell": 1}, "mean_difference": -8.33, "mean_absolute_difference_as_percent_of_the_mean_size": null, "mean_absolute_difference_in_changes_between_members_as_percent_of_their_mean_size": 33.3}, "optB88-vdW against rev-vdW-DF2": {"on_each_member's_sign": {"agree": 1, "disagree": 0, "too_close_to_tell": 2}, "on_each_pair's_order": {"agree": 2, "disagree": 0, "too_close_to_tell": 1}, "mean_difference": -8.33, "mean_absolute_difference_as_percent_of_the_mean_size": null, "mean_absolute_difference_in_changes_between_members_as_percent_of_their_mean_size": 33.3}, "RPBE against rev-vdW-DF2": {"on_each_member's_sign": {"agree": 1, "disagree": 0, "too_close_to_tell": 2}, "on_each_pair's_order": {"agree": 2, "disagree": 0, "too_close_to_tell": 1}, "mean_difference": 33.3, "mean_absolute_difference_as_percent_of_the_mean_size": null, "mean_absolute_difference_in_changes_between_members_as_percent_of_their_mean_size": 133.3}}}]}